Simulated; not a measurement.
{"material": "Li2PdIn", "structure_type": "space group F-43m", "space_group": "F-43m (216)", "method": "Plane-wave PAW DFT, on a perfect, fully ordered crystal. r²SCAN, PBEsol and RPBE each relaxed it at 0 K within its space group, and searched its primitive cell for a lower electronic or magnetic state. Each keeps its own lattice. The main method is r²SCAN, whose lattice and moments any further method takes, with no such search. Spin–orbit coupling is left out unless it's named. The values are thermal means at 295 K over the interpolated bands' Fermi surface, of both spins. ρλ is the resistivity times the mean free path if every state has the same path, and at equal specularity and reflection a lower one usually means that walls and grain boundaries cost less. Its mean is that of the mean conductivity. The ballistic conductance is per area of the named plane. Sheets are counted in the double-zone scheme where the space group sticks bands together. These values have no lab check of their own.", "conventional_cell_by_method": {"r²SCAN": {"a_A": 6.3569}, "PBEsol": {"a_A": 6.3111}, "RPBE": {"a_A": 6.4901}}, "primitive_cell_in_r²SCAN": {"vectors_A": [[0.0, 3.1785, 3.1785], [3.1785, 0.0, 3.1785], [3.1785, 3.1785, 0.0]], "fractional_sites": [["Li", 0.0, 0.0, 0.0], ["Li", 0.25, 0.25, 0.25], ["Pd", 0.5, 0.5, 0.5], ["In", 0.75, 0.75, 0.75]]}, "by_method": {"r²SCAN": {"rho_lambda_1e-16_ohm_m2": 9.05, "ballistic_conductance_1e15_S_m2": {"(001)": 0.849, "(110)": 0.809, "(111)": 0.831, "mean over all planes": 0.828}, "area_of_both_spins_per_A2": 33.8, "mean_speed_1e5_m_s": 9.95, "states_per_eV_and_atom": 0.353}, "PBEsol": {"rho_lambda_1e-16_ohm_m2": 8.91, "ballistic_conductance_1e15_S_m2": {"(001)": 0.863, "(110)": 0.822, "(111)": 0.843, "mean over all planes": 0.842}, "area_of_both_spins_per_A2": 34.3, "mean_speed_1e5_m_s": 9.49, "states_per_eV_and_atom": 0.368}, "RPBE": {"rho_lambda_1e-16_ohm_m2": 9.48, "ballistic_conductance_1e15_S_m2": {"(001)": 0.81, "(110)": 0.772, "(111)": 0.796, "mean over all planes": 0.791}, "area_of_both_spins_per_A2": 32.3, "mean_speed_1e5_m_s": 9.15, "states_per_eV_and_atom": 0.391}, "r²SCAN with spin–orbit coupling": {"rho_lambda_1e-16_ohm_m2": 9.07, "ballistic_conductance_1e15_S_m2": {"(001)": 0.845, "(110)": 0.807, "(111)": 0.831, "mean over all planes": 0.826}, "area_of_both_spins_per_A2": 33.7, "mean_speed_1e5_m_s": 9.87, "states_per_eV_and_atom": 0.355}, "LAK": {"rho_lambda_1e-16_ohm_m2": 8.94, "ballistic_conductance_1e15_S_m2": {"(001)": 0.859, "(110)": 0.819, "(111)": 0.843, "mean over all planes": 0.839}, "area_of_both_spins_per_A2": 34.2, "mean_speed_1e5_m_s": 10.2, "states_per_eV_and_atom": 0.346}, "TASK": {"rho_lambda_1e-16_ohm_m2": 9.14, "ballistic_conductance_1e15_S_m2": {"(001)": 0.841, "(110)": 0.801, "(111)": 0.824, "mean over all planes": 0.821}, "area_of_both_spins_per_A2": 33.5, "mean_speed_1e5_m_s": 10.7, "states_per_eV_and_atom": 0.327}, "HSE06": {"rho_lambda_1e-16_ohm_m2": 8.94, "ballistic_conductance_1e15_S_m2": {"(001)": 0.857, "(110)": 0.818, "(111)": 0.844, "mean over all planes": 0.839}, "area_of_both_spins_per_A2": 34.2, "mean_speed_1e5_m_s": 11.2, "states_per_eV_and_atom": 0.318}}, "mean_rho_lambda": {"range_across_methods_as_percent_of_their_mean": 6.2, "over_copper's_in_the_same_functional": {"r²SCAN": 1.38, "PBEsol": 1.37, "RPBE": 1.37, "r²SCAN with spin–orbit coupling": 1.38, "LAK": 1.36, "TASK": 1.39, "HSE06": 1.36}}, "sheets_in_r²SCAN_at_0_K_with_at_least_1_percent_of_the_area": [{"copies": 1, "form": "open", "percent_of_the_area": 46.0, "mean_speed_1e5_m_s": 10.4}, {"copies": 1, "form": "open", "percent_of_the_area": 33.0, "mean_speed_1e5_m_s": 7.38}, {"copies": 1, "form": "closed, around holes", "percent_of_the_area": 21.0, "mean_speed_1e5_m_s": 12.9}], "percent_of_the_projected_states_within_0.1_eV_of_the_Fermi_level_in_r²SCAN": {"Li s": 6, "Li p": 4, "Pd s": 4, "Pd p": 3, "Pd d": 19, "In s": 5, "In p": 58}, "run_times": ["r²SCAN relaxation of the crystal, with a search for lower electronic states, in the DFT code (4 atoms): 30 s on 32 vCPUs (Intel Xeon).", "PBEsol relaxation of the crystal, with a search for lower electronic states, in the DFT code (4 atoms): 22 s on 32 vCPUs (Intel Xeon).", "RPBE relaxation of the crystal, with a search for lower electronic states, in the DFT code (4 atoms): 34 s on 32 vCPUs (AMD EPYC 9755).", "r²SCAN Fermi surface, in the DFT code (4 atoms): 13 s on 16 vCPUs (Intel Xeon 6975P-C).", "PBEsol Fermi surface, in the DFT code (4 atoms): 6 s on 16 vCPUs (AMD EPYC).", "RPBE Fermi surface, in the DFT code (4 atoms): 6 s on 16 vCPUs (Intel Xeon 6975P-C).", "r²SCAN with spin–orbit coupling Fermi surface, in the DFT code (4 atoms): 9 s on 16 vCPUs (AMD EPYC 9R45).", "LAK Fermi surface, in the DFT code (4 atoms): 5 s on 16 vCPUs (AMD EPYC 9R45).", "TASK Fermi surface, in the DFT code (4 atoms): 11 s on 16 vCPUs (Intel Xeon 6975P-C).", "HSE06 Fermi surface, in the DFT code (4 atoms): 26 s on 16 vCPUs (Intel Xeon Platinum 8488C)."]}